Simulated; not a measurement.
{"material": "Pm-3m ThRh₃(110) on F-43m TiNiSn(110)", "family": "metals on semiconductors and insulators", "design": {"substrate": "TiNiSn", "film": "ThRh3", "fit": 1}, "method": "One abrupt interface between two stoichiometric slabs in vacuum, at 0 K, with the film strained to the substrate. Indices are on the axes of each space group's standard setting. Each crystal was relaxed beforehand in r²SCAN+rVV10 in VASP. The learned potential PET-MAD ranked its faces and endings, and with D3 chose the arrangement, and but for magnetic metals and some other magnets set the film's thinning and inner displacements and each slab's far face, which DFT holds as they are. r²SCAN+rVV10 in our DFT code (PAW, 480 eV, dipole correction) relaxed up to 6 Å on each side of the interface, and the same atoms of each slab alone, for up to three pairs of endings. The values are those of the pair with the highest work of separation less the cost of its two cuts, which is the potential's less what the bare slabs gain in DFT. Band edges are those of the unstrained bulk crystals in HSE06, plus any spin–orbit shift from r²SCAN in VASP, lined up by the atoms' potentials in each slab's middle, and followed to the interface along any field there.", "check_against_measurements": {"summary": "The barriers were compared with published measurements on 249 pairs, whatever face was measured and with a pair's two barriers related by its measured gap, and were 0.45 eV off for electrons and 0.53 for holes (root mean square), with the largest misses on wide gaps. Their differences between two substrates under one metal beat predicting none, though for electrons only narrowly without the gaps of over 5 eV, but those between two metals on one substrate didn't: they were 0.44 eV off against 0.38, though 70% of those measured at 0.2 eV or more had the right sign. The works were compared with those of 62 pairs, mostly from liquid drops on ceramics or glass and then raised by 28% (the median by which the solid metals' calculated surface energies exceed their liquids' measured surface tensions), and were 0.76 J/m² too high on average, most of all on nitrides, SiC and diamond, and their differences were worse than predicting none (1.04 against 0.54 J/m²). The dipole is unchecked. Where two metals' barriers were calculated to differ by 0.65 eV or more, the measured difference was typically a third of that, so a ranking of metals is the calculation's, and may not hold in real contacts. The 25 electron barriers that were calculated at 0.6 eV or less, with 1.5 eV or more for holes, were 0.5 eV too low on average. About a fifth of the library was added after this comparison: most of its magnets, ordered alloys and semimetals, every crystal of over 24 atoms, and those with Pr, Nd or a noble gas. Eleven electron barriers with those metals, seven of them Cr's, were then 0.77 eV off, or 0.43 without Cr on BN, which was 2.2 eV too low. Three more were stopped unfinished.", "properties": {"electron barrier": {"bar": "missed, with an error in a change of substrate of 0.63 eV, against a bar of 0.40 and 1.31 for predicting no change", "least_change_taken_as_resolved": "0.65 eV"}, "hole barrier": {"bar": "missed, with an error in a change of substrate of 0.80 eV, against a bar of 0.40 and 1.71 for predicting no change", "least_change_taken_as_resolved": "0.8 eV"}}, "failed": {"a barrier's change between two metals on one substrate": "an error of 0.44 eV, against a bar of 0.40 and 0.38 for predicting no change", "work of separation": "an error in a change of 1.04 J/m², against a bar of 0.45 and 0.54 for predicting no change"}}, "known_limit": "Against measurements of liquid metals on crystals with a gap, this method's works of separation did worse than predicting no change. They are those of ideal, clean faces, and can be many times the measured ones, above all on diamond, SiC and nitrides. Our DFT code often warns that a k-mesh, which is shifted off Γ, lacks the crystal's symmetry. For 107 bulk crystals with that warning, the HSE06 gaps were within 0.1 eV of VASP's. Its effect on the slabs is untested.", "warnings": ["Nothing tests how far the two crystals would react in time, or whether this interface could be grown. Other faces, endings or oxygen contents can give very different values."], "caution": "Some of these results are doubtful; see the notes after them.", "substrate": {"formula": "TiNiSn", "space_group": "F-43m", "lattice_lengths_A": [5.893, 5.893, 5.893], "face": "(110)", "cells_in_the_ending": 1, "outer_planes_before_relaxing": "TiNiSn, TiNiSn at 2.1 Å", "on_the_relaxed_bare_face": "each element's outermost atom lies at a depth of 0.0 Å for Sn, 0.3 Å for Ti and 0.3 Å for Ni", "hse06_gap_eV": 0.6, "r2scan_rvv10_gap_without_spin_orbit_coupling_eV": 0.54, "spin_orbit_coupling_included": true, "bare_ionisation_energy_eV": 4.86, "bare_electron_affinity_eV": 4.27}, "film": {"formula": "ThRh3", "space_group": "Pm-3m", "lattice_lengths_A": [4.095, 4.095, 4.095], "face": "(110)", "cells_in_the_ending": 1, "outer_planes_before_relaxing": "Rh₂, ThRh at 1.4 Å, Rh₂ at 2.9 Å", "on_the_relaxed_bare_face": "each element's outermost atom lies at a depth of 0.0 Å for Rh and 1.0 Å for Th", "note": "The lattice lengths are the unstrained crystal's, and the bare levels the strained film's.", "bare_work_function_eV": 4.28}, "fit": "1 cell of ThRh₃(110) on 1 of TiNiSn(110), with [001] along [1-10], in 24.6 Å² and 49 atoms; the film is strained by +1.8% and +1.8% in the plane and −1.3% along its normal", "values": {"electron_barrier_eV": 0.25, "hole_barrier_eV": 0.35, "work_of_separation_J_per_m2": 4.26, "shortest_distance_across_A": 2.34, "interface_dipole_eV": -0.24}, "standard_errors": {}, "definitions": {"electron_barrier_eV": "The substrate's conduction edge less the Fermi level.", "hole_barrier_eV": "The Fermi level less the substrate's valence edge.", "work_of_separation_J_per_m2": "The energy to part the interface into two relaxed slabs, with the film still strained.", "shortest_distance_across_A": "The shortest distance between an atom of the substrate and one of the film.", "interface_dipole_eV": "How far joining raises the film's levels against the substrate's, from where a common vacuum level puts them."}, "search": ["the learned potential PET-MAD, with D3's dispersion, relaxed 32 placings of 3 pairs of endings, and has a work of separation of 4.48 J/m² for this one", "TiNiSn ends, before relaxing and in one cell of its face, in TiNiSn, TiNiSn at 2.1 Å", "ThRh₃ ends, before relaxing and in one cell of its face, in Rh₂, ThRh at 1.4 Å, Rh₂ at 2.9 Å"], "other_endings": ["in the same DFT with ThRh₃ ending in Rh, ThRh at 1.4 Å, Rh₂ at 2.9 Å (the cut goes through a plane of Rh₂, and leaves it partly filled, with Rh), which ranks 0.77 J/m² behind: electron barrier 0.08 eV, hole barrier 0.52 eV, dipole −0.51 eV and work of separation 3.61 J/m², with a bare work function of 3.84 eV for ThRh₃ and Rh–Ti nearest across (its joined cell's furthest atom, of Sn, moved 0.41 Å; less sure, for states deep in a bare slab's gap)", "in the same DFT with ThRh₃ ending in ThRh, Rh₂ at 1.4 Å, ThRh at 2.9 Å, which ranks 1.31 J/m² behind: electron barrier 0.32 eV, hole barrier 0.28 eV, dipole −1.28 eV and work of separation 2.97 J/m², with a bare work function of 3.31 eV for ThRh₃ and Rh–Ni nearest across (its joined cell's furthest atom, of Ti, moved 0.58 Å; less sure, for states deep in a bare slab's gap)"], "bonding": "shortest distance across 2.34 Å (Rh–Ni, the film's atom first); contacts within 1.17 times their covalent radii and 0.7 Å of both atoms' shortest: Rh–Ni 8.1 per nm² at 2.34–2.62 Å, Rh–Ti 20.4 per nm² at 2.64–3.17 Å, Rh–Sn 8.1 per nm² at 2.73–2.74 Å, Th–Sn 4.1 per nm² at 3.31 Å", "structure": {"cell_A": [[4.167, 0.0, 0.0], [0.0, 5.893, 0.0], [0.0, 0.0, 46.08]], "symbols": "Ti Ni Sn Ti Ni Sn Ti Ni Sn Ti Ni Sn Ti Ni Sn Ti Ni Sn Ti Ni Sn Ti Ni Sn Ti Ni Sn Ti Ni Sn Ti Ni Sn Th Rh Rh Rh Th Rh Rh Rh Th Rh Rh Rh Th Rh Rh Rh", "substrate_atoms": 33, "positions_from_the_learned_potential_A": [[0.0, 5.79, 7.13], [2.08, 4.35, 7.11], [0.0, 2.87, 6.84], [2.09, 2.94, 9.03], [0.0, 1.46, 9.06], [2.08, 0.01, 9.1], [0.0, 0.0, 11.16], [2.08, 4.42, 11.16], [4.17, 2.95, 11.14], [2.08, 2.95, 13.22], [0.0, 1.47, 13.22], [2.08, 0.0, 13.22], [0.0, 0.0, 15.31], [2.08, 4.42, 15.31], [0.0, 2.95, 15.31], [2.08, 2.95, 17.39], [0.0, 1.47, 17.39], [2.08, 0.0, 17.39], [0.0, 0.0, 19.47], [2.08, 4.42, 19.47], [0.0, 2.95, 19.47], [2.08, 2.95, 21.56], [0.0, 1.47, 21.56], [2.08, 0.0, 21.56], [4.17, 0.0, 23.65], [2.08, 4.42, 23.63], [4.17, 2.95, 23.62], [2.08, 2.9, 25.67], [4.17, 1.46, 25.7], [2.08, 5.88, 25.74], [0.01, 0.17, 28.07], [2.08, 4.36, 27.67], [4.16, 3.0, 27.7], [4.16, 1.0, 39.24], [4.16, 3.93, 39.18], [2.07, 5.45, 37.99], [2.07, 2.42, 37.99], [4.15, 3.94, 36.5], [4.16, 1.0, 36.5], [2.07, 2.47, 35.06], [2.07, 5.41, 35.06], [4.16, 1.01, 33.66], [4.16, 3.94, 33.67], [2.07, 5.4, 32.27], [2.07, 2.46, 32.19], [4.16, 3.95, 30.88], [4.16, 1.05, 30.64], [2.07, 2.36, 29.34], [2.07, 5.67, 29.62]], "relaxed_positions_A": [[0.0, 5.79, 7.13], [2.08, 4.35, 7.11], [0.0, 2.87, 6.84], [2.09, 2.94, 9.03], [0.0, 1.46, 9.06], [2.08, 0.01, 9.1], [0.0, 0.0, 11.16], [2.08, 4.42, 11.16], [4.17, 2.95, 11.14], [2.08, 2.95, 13.22], [0.0, 1.47, 13.22], [2.08, 0.0, 13.22], [0.0, 0.0, 15.31], [2.08, 4.42, 15.31], [0.0, 2.95, 15.31], [2.08, 2.95, 17.39], [0.0, 1.47, 17.39], [2.08, 0.0, 17.39], [0.0, 0.0, 19.47], [2.08, 4.42, 19.47], [0.0, 2.95, 19.47], [2.08, 2.95, 21.56], [0.0, 1.47, 21.56], [2.08, 0.0, 21.56], [4.17, 0.01, 23.65], [2.08, 4.43, 23.64], [4.17, 2.96, 23.62], [2.08, 2.91, 25.67], [4.17, 1.49, 25.72], [2.08, 5.89, 25.75], [-0.0, 0.25, 28.13], [2.08, 4.4, 27.71], [4.16, 3.06, 27.69], [4.16, 0.99, 39.27], [4.16, 3.93, 39.21], [2.08, 5.44, 38.02], [2.08, 2.42, 38.01], [4.16, 3.94, 36.53], [4.16, 0.99, 36.52], [2.08, 2.46, 35.09], [2.08, 5.41, 35.09], [4.16, 0.99, 33.66], [4.16, 3.93, 33.72], [2.08, 5.34, 32.31], [2.08, 2.42, 32.18], [4.16, 3.93, 30.89], [4.16, 1.06, 30.69], [2.08, 2.33, 29.31], [2.08, 5.67, 29.68]], "largest_force_eV_per_A": 0.037}, "notes_on_the_results": {"warnings": ["Alone, the slab of TiNiSn has states deep in its gap, as a face that isn't fully reconstructed does. Its bare levels, the dipole and the work may therefore be far from a real surface's, and so may the line-up where the crystals hardly bond."]}, "run_times": ["structure search with the learned potential PET-MAD and D3 (49 atoms): 118 s on 16 vCPUs (Intel Xeon).", "r²SCAN+rVV10 potentials and edges of a bulk crystal in our DFT code (3 atoms): 7 s on 16 vCPUs (AMD EPYC).", "HSE06 band edges of a bulk crystal in our DFT code (3 atoms): 9 s on 16 vCPUs (Intel Xeon).", "r²SCAN+rVV10 relaxation of a slab in our DFT code, 7 runs (16 to 49 atoms): 27 to 143 s each on 16 vCPUs (AMD EPYC, Intel Xeon).", "r²SCAN+rVV10 single point of a slab in our DFT code, 7 runs (16 to 49 atoms): 17 to 202 s each on 16 vCPUs (AMD EPYC, Intel Xeon)."]}